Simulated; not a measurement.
{"what": "One Ar atom of 50 eV hits Si(111), with one H on each top Si atom, after 7.8 exchanges per nm² of H for Cl, along the normal, as an ion from a plasma would", "aimed_at": "point 1 of an evenly scattered sequence", "series": "Other records change one of the energy, the projectile, the angle, the aim and the surface.", "method": "Born–Oppenheimer dynamics on r²SCAN forces from plane-wave PAW DFT in VASP, at a cutoff of 400 eV, with the PAW files Si_GW, H_GW, Cl_h and Ar_GW, one k-point off Γ, Gaussian smearing of 0.08 eV and no dipole correction. Our script moved the atoms by velocity Verlet, with a varying time step. The slab was relaxed in r²SCAN, to forces of 0.03 eV/Å, and starts at rest, with no thermal or zero-point motion. The Ar arrives as a neutral atom with 50 eV far from the surface, and stands for an ion that has been neutralised on its way in. The atoms at the slab's back are on weak springs, with friction and a mass of at least 16 daltons, so that they take up the shock as a deep solid would. Atoms over 4.3 Å to the side of the first contact have a weaker friction, which takes up what would have spread sideways, unless the projectile has touched them or they're off their sites. Spin-polarised states are tried as atoms come loose. They're also tried every 70 steps while a bond is broken. If a trial's state is lower, and the atom or group that gains the moment is loose, that gets the difference back as motion, having been pulled back by too high a state. Otherwise the difference is lost. Whatever comes clear of the slab is taken out of the cell, and its energy is corrected for the rest of its way by calculating it and the slab apart. The run ends 60 fs after the last atom had 1 eV or was on its way out, or at a limit of time or steps. It goes on for up to 510 fs after the hardest collision while a halogen, or a projectile heavier than He, is driven in and most of the energy is potential, since it may then rebound. If a bond has changed, an atom other than H is over 2 Å from its place, or the slab has gained or lost an atom, it's then relaxed with its back held, which is a sudden quench. Any fall to another spin state that VASP made by itself, between trials, counts in the total's error.", "surface": "The slab was cut from the bulk crystal, with 3 bilayers and an H-capped back. The lowest bilayer and its H are held. The modified layer is the lowest of 16,716 structures that a search on learned potentials tried, of which r²SCAN+rVV10 in our DFT code relaxed and ranked the best. It needn't be the form that a plasma leaves. For this impact it was thickened by 3.1 Å of its crystal. The cell is Si₇₂Cl₉H₉, over 115 Å², and 13.7 Å thick. Here only 27 atoms count as its back, and the rest are free. Before the impact, as judged by distance, 9 of the cell's 9 Cl atoms are already bonded to the host (as 9 SiCl).", "known_errors": "This is one trajectory, and no yield or mean. The first collision changes smoothly with the aim and the energy, but what leaves and what damage stays can change wholly with a shift of a few tenths of an Å, as a real surface's vibrations would bring. The surface is undamaged, where one under a plasma is soon disordered. The electrons stay in their ground state, so an ion's neutralisation energy and any heating of the electrons are left out. Along the part of its path that lies no more than 1 Å outside the slab, Lindhard and Scharff's formula puts the projectile's loss to them at 3.8 eV (8% of its energy), which is only a rough guide for so slow an atom. The usual cells' sizes and frictions were tested with the learned potential NEP89 and a ZBL repulsion, on 780 impacts of Ar at 25 to 75 eV on 13 surfaces, against cells of about 800 to 1,500 atoms, which for the amorphous ones were wider but no deeper. The projectile's fate was the same in 97%, and the energy that it kept differed by a mean 0.4% of the impact's. Where either cell lost an atom off its top, both lost as many in about 70%. The counts of broken bonds differed by 28% of their mean. This sort of impact hasn't been checked against measurements.", "depths": "Depths count down from the host's top, which is the highest atom of its own elements in the slab at rest, outside any loose molecule, and are negative above that. Bonds are judged by distance.", "first_atoms_near_the_line_of_flight_in_r²SCAN": [{"atom": "Cl", "depth_Å": -2.06, "off_the_line_by_Å": 1.72, "bonded_to": "1 Si", "its_shortest_bond_Å": 2.06, "Bader_charge_e": -0.73}, {"atom": "Si", "depth_Å": 0.0, "off_the_line_by_Å": 1.72, "bonded_to": "3 Si and 1 Cl", "its_shortest_bond_Å": 2.06, "Bader_charge_e": 0.73}, {"atom": "Si", "depth_Å": 0.77, "off_the_line_by_Å": 1.74, "bonded_to": "4 Si", "its_shortest_bond_Å": 2.35}, {"atom": "Si", "depth_Å": 3.12, "off_the_line_by_Å": 1.74, "bonded_to": "4 Si", "its_shortest_bond_Å": 2.35}], "outcome_in_r²SCAN": "The Ar hasn't left by the end, when it's 3.9 Å beneath the host's top, with 0.6 eV of kinetic energy. Nothing leaves within 633 fs. The impact reaches the slab's back, so the slab wasn't relaxed.", "the_trajectory_in_r²SCAN": {"fs": 633, "steps": 268, "the_projectile's_greatest_depth_Å": 5.17, "its_closest_approaches_Å": {"Cl": 1.92, "Si": 1.49}, "falls_to_a_lower_electronic_state": ["0.14 eV at 254 fs"], "greatest_kinetic_energy_of_one_of_the_slab's_atoms_eV": {"Si": {"in_the_trajectory": 14.45, "from_a_head-on_collision_of_two_free_atoms": 48.48}, "Cl": {"in_the_trajectory": 4.52, "from_a_head-on_collision_of_two_free_atoms": 49.82}}, "where_the_energy_is_at_the_end_eV": {"the_motion_of_all_that_left": 0.0, "the_motion_of_all_that_stayed": 8.11, "potential_energy": 17.96, "taken_up_by_friction": 23.45, "lost_in_changes_of_electronic_state": 0.14, "lost_by_the_total's_error": 0.34}, "some_steps": {"columns": ["fs", "the projectile's depth, Å", "its kinetic energy, eV", "its nearest atom, Å", "the slab's kinetic energy, eV", "the potential energy, eV"], "rows": [[0.8, -5.33, 50.02, "Cl 3.70", 0.0, -0.02], [5.0, -4.68, 49.96, "Cl 3.14", 0.0, 0.04], [9.2, -4.03, 49.37, "Cl 2.62", 0.0, 0.61], [13.5, -3.39, 46.91, "Cl 2.19", 0.06, 3.0], [17.9, -2.74, 42.12, "Cl 1.94", 0.69, 7.16], [22.5, -2.1, 39.32, "Cl 2.00", 2.78, 7.86], [27.2, -1.46, 39.63, "Cl 2.33", 4.95, 5.35], [31.9, -0.83, 38.14, "Si 2.26", 5.85, 5.94], [61.5, 2.7, 13.56, "Si 1.49", 9.67, 26.71], [161.5, 5.17, 1.53, "Si 2.49", 13.63, 29.8], [368.5, 3.01, 0.23, "Si 3.04", 10.74, 22.67], [614.5, 3.82, 0.5, "Si 2.68", 7.39, 18.72]]}}, "the_hardest_collision": {"about": "The step with the greatest force on the projectile, before anything had left. Its potential energy counts from the slab at rest and the projectile far away, and is a single point in each method on r²SCAN's structures. ", "fs": 61.5, "depth_Å": 2.7, "nearest_atom": "Si", "distance_Å": 1.49, "r²SCAN_force_eV_per_Å": 44.8, "the_projectile's_kinetic_energy_eV": 13.56, "potential_energy_eV": {"r²SCAN": 26.7, "r²SCAN+rVV10": 26.44, "PBEsol": 24.84, "RPBE": 27.23}, "the_methods'_spread": "2.39 eV, which is 5% of the impact's energy"}, "starting_structure": {"about": "36 atoms at and beneath the first contact, relaxed in r²SCAN. All places are in Cartesian Å, with x and y from the aim, and z from the host's top. The line of flight crosses x = y = 0 at z = 4.06.", "cell": [[-5.766, 9.986, 0.0], [-5.766, -9.986, 0.0], [0.0, 0.0, 27.7]], "r²SCAN_gap_on_these_k-points_eV": 1.65, "atoms": ["Cl 1.33 1.10 2.06", "Cl -0.59 -2.23 2.06", "Cl -2.52 1.10 2.06", "Cl 3.25 -2.23 2.06", "Cl -0.59 4.43 2.06", "Cl -4.44 -2.23 2.06", "Cl 5.17 1.10 2.06", "Si 1.33 1.09 0.00", "Si -0.59 -2.23 0.00", "Si -2.52 1.09 0.00", "Si 3.25 -2.23 0.00", "Si -0.59 4.42 0.00", "Si -4.44 -2.23 0.00", "Si 5.17 1.09 0.00", "Si 3.25 4.42 0.00", "Si 1.33 -5.56 0.00", "Si 1.33 -1.12 -0.77", "Si -2.52 -1.12 -0.77", "Si 3.25 2.21 -0.77", "Si -0.59 -4.45 -0.77", "Si -4.44 2.21 -0.77", "Si 5.17 -1.12 -0.77", "Si -0.59 2.21 -0.77", "Si 3.25 -4.45 -0.77", "Si 1.33 5.54 -0.77", "Si 1.33 -1.12 -3.12", "Si -0.59 2.20 -3.12", "Si -2.52 -1.12 -3.12", "Si 3.25 2.20 -3.12", "Si -0.59 -4.45 -3.12", "Si -0.59 -0.01 -3.91", "Si 3.25 -0.01 -3.91", "Si 1.33 3.32 -3.91", "Si 1.33 -3.34 -3.91", "Si -2.52 3.32 -3.91", "Si -2.52 -3.34 -3.91"]}, "run_times": ["r²SCAN relaxation in VASP (90 atoms): 349 s on 32 vCPUs (AMD EPYC).", "single points of a free atom or molecule in VASP, in several spin states (r²SCAN) (1 atoms): 32 s on 16 vCPUs (AMD EPYC).", "a leg of a r²SCAN trajectory in VASP, 2 runs (91 atoms): 3,571 to 7,257 s each on 32 vCPUs (Intel Xeon).", "single points in VASP (r²SCAN, r²SCAN+rVV10, PBEsol, RPBE), 2 runs (90 to 91 atoms): 134 to 186 s each on 32 vCPUs (AMD EPYC).", "single points of a free atom or molecule in VASP, in several spin states (r²SCAN, r²SCAN+rVV10, PBEsol, RPBE) (1 atoms): 54 s on 16 vCPUs (AMD EPYC).", "r²SCAN single point in VASP, with Bader's charges by critic2 (90 atoms): 144 s on 32 vCPUs (AMD EPYC)."]}